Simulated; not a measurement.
{"material": "P6₃/mmc Re(10-10) on P-4m2 InGaP₂(001) [zincblende (100)]", "family": "metals on semiconductors and insulators", "design": {"substrate": "InGaP2", "film": "Re", "fit": 1}, "method": "One abrupt interface between two stoichiometric slabs in vacuum, at 0 K, with the film strained to the substrate. Indices are on the axes of each space group's standard setting. Each crystal was relaxed beforehand in r²SCAN+rVV10 in VASP. The learned potential PET-MAD ranked its faces and endings, and with D3 chose the arrangement, and but for magnetic metals and some other magnets set the film's thinning and inner displacements and each slab's far face, which DFT holds as they are. r²SCAN+rVV10 in our DFT code (PAW, 480 eV, dipole correction) relaxed up to 6 Å on each side of the interface, and the same atoms of each slab alone, for up to three pairs of endings. The values are those of the pair with the highest work of separation less the cost of its two cuts, which is the potential's less what the bare slabs gain in DFT. Band edges are those of the unstrained bulk crystals in HSE06, plus any spin–orbit shift from r²SCAN in VASP, lined up by the atoms' potentials in each slab's middle, and followed to the interface along any field there.", "check_against_measurements": {"summary": "The barriers were compared with published measurements on 249 pairs, whatever face was measured and with a pair's two barriers related by its measured gap, and were 0.45 eV off for electrons and 0.53 for holes (root mean square), with the largest misses on wide gaps. Their differences between two substrates under one metal beat predicting none, though for electrons only narrowly without the gaps of over 5 eV, but those between two metals on one substrate didn't: they were 0.44 eV off against 0.38, though 70% of those measured at 0.2 eV or more had the right sign. The works were compared with those of 62 pairs, mostly from liquid drops on ceramics or glass and then raised by 28% (the median by which the solid metals' calculated surface energies exceed their liquids' measured surface tensions), and were 0.76 J/m² too high on average, most of all on nitrides, SiC and diamond, and their differences were worse than predicting none (1.04 against 0.54 J/m²). The dipole is unchecked. Where two metals' barriers were calculated to differ by 0.65 eV or more, the measured difference was typically a third of that, so a ranking of metals is the calculation's, and may not hold in real contacts. The 25 electron barriers that were calculated at 0.6 eV or less, with 1.5 eV or more for holes, were 0.5 eV too low on average. About a fifth of the library was added after this comparison: most of its magnets, ordered alloys and semimetals, every crystal of over 24 atoms, and those with Pr, Nd or a noble gas. Eleven electron barriers with those metals, seven of them Cr's, were then 0.77 eV off, or 0.43 without Cr on BN, which was 2.2 eV too low. Three more were stopped unfinished.", "properties": {"electron barrier": {"bar": "missed, with an error in a change of substrate of 0.63 eV, against a bar of 0.40 and 1.31 for predicting no change", "least_change_taken_as_resolved": "0.65 eV"}, "hole barrier": {"bar": "missed, with an error in a change of substrate of 0.80 eV, against a bar of 0.40 and 1.71 for predicting no change", "least_change_taken_as_resolved": "0.8 eV"}}, "failed": {"a barrier's change between two metals on one substrate": "an error of 0.44 eV, against a bar of 0.40 and 0.38 for predicting no change", "work of separation": "an error in a change of 1.04 J/m², against a bar of 0.45 and 0.54 for predicting no change"}}, "warnings": ["Under this face, InGaP₂'s ordered cell has planes with unlike shares of In and Ga, where a random alloy's are alike. So its bare levels and the values belong to this ordering and ending, and needn't be the alloy's.", "InGaP₂ is a small ordered cell, which stands for a crystal whose mixed atoms are usually disordered. Its gap and band edges may differ from a random one's by a few tenths of an eV.", "Nothing tests how far the two crystals would react in time, or whether this interface could be grown. Other faces, endings or oxygen contents can give very different values."], "caution": "Some of these results are doubtful; see the notes after them.", "substrate": {"formula": "InGaP2", "space_group": "P-4m2", "lattice_lengths_A": [3.985, 3.985, 5.709], "face": "(001)", "cells_in_the_ending": 2, "outer_planes_before_relaxing": "Ga, P₂ at 1.3 Å, In₂ at 2.9 Å", "on_the_relaxed_bare_face": "each element's outermost atom lies at a depth of 0.0 Å for Ga, 0.1 Å for P and 1.7 Å for In", "hse06_gap_eV": 1.78, "r2scan_rvv10_gap_without_spin_orbit_coupling_eV": 1.39, "spin_orbit_coupling_included": true, "bare_ionisation_energy_eV": 5.33, "bare_electron_affinity_eV": 3.55}, "film": {"formula": "Re", "space_group": "P6_3/mmc", "lattice_lengths_A": [2.751, 2.751, 4.448], "face": "(10-10)", "cells_in_the_ending": 1, "outer_planes_before_relaxing": "Re, Re at 0.8 Å, Re at 2.4 Å", "note": "The lattice lengths are the unstrained crystal's, and the bare levels the strained film's.", "bare_work_function_eV": 4.82}, "fit": "8 cells of Re(10-10) on 6 of InGaP₂(001), with [1-210] along [110], in 95.3 Å² and 176 atoms; the film is strained by +2.4% and −5.0% in the plane and +1.4% along its normal", "values": {"electron_barrier_eV": 0.75, "hole_barrier_eV": 1.03, "work_of_separation_J_per_m2": 2.98, "shortest_distance_across_A": 2.34, "interface_dipole_eV": 0.51}, "standard_errors": {}, "definitions": {"electron_barrier_eV": "The substrate's conduction edge less the Fermi level.", "hole_barrier_eV": "The Fermi level less the substrate's valence edge.", "work_of_separation_J_per_m2": "The energy to part the interface into two relaxed slabs, with the film still strained.", "shortest_distance_across_A": "The shortest distance between an atom of the substrate and one of the film.", "interface_dipole_eV": "How far joining raises the film's levels against the substrate's, from where a common vacuum level puts them."}, "search": ["the learned potential PET-MAD, with D3's dispersion, relaxed 32 placings of 2 pairs of endings, and has a work of separation of 3.25 J/m² for this one", "InGaP₂(001) is made neutral by a partly filled outer plane, and ends, before relaxing and in 2 cells of its face, in Ga, P₂ at 1.3 Å, In₂ at 2.9 Å", "Re ends, before relaxing and in one cell of its face, in Re, Re at 0.8 Å, Re at 2.4 Å", "InGaP₂'s indices are on its ordered cell's axes, and its (001) is the (100) face of its parent zincblende"], "other_endings": ["in the same DFT with InGaP₂ ending in In, P₂ at 1.5 Å, Ga₂ at 2.9 Å, which ranks 0.29 J/m² behind: electron barrier 0.78 eV, hole barrier 1.00 eV, dipole +0.92 eV and work of separation 2.76 J/m², with a bare ionisation energy of 4.90 eV for InGaP₂ and Re–P nearest across (its joined cell's furthest atom, of P, moved 1.79 Å; less sure, for a rearranged joined cell)"], "bonding": "shortest distance across 2.34 Å (Re–P, the film's atom first); contacts within 1.17 times their covalent radii and 0.7 Å of both atoms' shortest: Re–P 19.9 per nm² at 2.34–2.59 Å, Re–Ga 11.5 per nm² at 2.50–2.94 Å, Re–In 1.0 per nm² at 3.06 Å", "structure": {"cell_A": [[3.985, 3.985, 0.0], [-11.954, 11.954, 0.0], [0.0, 0.0, 46.08]], "symbols": "Ga P P In In P P Ga Ga P P In In P P Ga Ga P P In In P P Ga Ga P P In In P P Ga Ga P P In In P P Ga Ga P P In In P P Ga Ga P P In In P P Ga Ga P P In In P P Ga Ga P P In In P P Ga Ga P P In In P P Ga Ga P P In In P P Ga Ga P P In In P P Ga Re Re Re Re Re Re Re Re Re Re Re Re Re Re Re Re Re Re Re Re Re Re Re Re Re Re Re Re Re Re Re Re Re Re Re Re Re Re Re Re Re Re Re Re Re Re Re Re Re Re Re Re Re Re Re Re Re Re Re Re Re Re Re Re Re Re Re Re Re Re Re Re Re Re Re Re Re Re Re Re", "substrate_atoms": 96, "positions_from_the_learned_potential_A": [[-1.99, 5.98, 6.76], [1.99, 4.18, 6.84], [-1.99, 3.79, 6.84], [-7.97, 15.94, 8.48], [-0.0, 3.98, 8.48], [0.0, 5.97, 10.04], [-0.0, 1.99, 10.04], [-1.99, 5.98, 11.34], [-1.99, 1.99, 11.34], [1.99, 3.98, 12.65], [-1.99, 3.98, 12.65], [0.0, 0.0, 14.19], [-0.0, 3.98, 14.19], [0.0, 5.98, 15.74], [-0.0, 1.99, 15.74], [-1.99, 5.98, 17.05], [-1.99, 1.99, 17.05], [1.99, 3.98, 18.35], [-1.99, 3.98, 18.35], [0.0, 0.0, 19.9], [-0.0, 3.98, 19.9], [0.0, 5.98, 21.45], [-0.0, 1.99, 21.45], [-1.99, 5.98, 22.76], [-1.99, 1.99, 22.76], [1.98, 4.0, 24.1], [-1.99, 4.01, 24.05], [-7.95, 15.89, 25.61], [-0.02, 3.67, 25.63], [-0.65, 4.86, 27.83], [0.57, 1.72, 27.39], [1.39, 6.48, 27.48], [-5.98, 9.96, 6.76], [-1.99, 8.16, 6.84], [-5.98, 7.78, 6.84], [-0.0, 7.97, 8.48], [-3.99, 7.97, 8.48], [-3.98, 9.96, 10.04], [-3.99, 5.97, 10.04], [-5.98, 9.96, 11.34], [-5.98, 5.98, 11.34], [-1.99, 7.97, 12.65], [-5.98, 7.97, 12.65], [-3.98, 3.98, 14.19], [-3.98, 7.97, 14.19], [-3.98, 9.96, 15.74], [-3.98, 5.98, 15.74], [-5.98, 9.96, 17.05], [-5.98, 5.98, 17.05], [-1.99, 7.97, 18.35], [-5.98, 7.97, 18.35], [-3.98, 3.98, 19.9], [-3.98, 7.97, 19.9], [-3.98, 9.96, 21.45], [-3.98, 5.98, 21.45], [-5.98, 9.96, 22.76], [-5.98, 5.98, 22.76], [-1.9, 7.95, 24.09], [-5.97, 7.97, 24.01], [0.07, 7.86, 25.73], [-3.98, 7.96, 25.52], [-3.9, 10.15, 26.96], [-3.75, 6.39, 27.49], [-1.9, 9.26, 27.51], [-9.96, 13.95, 6.76], [-5.98, 12.15, 6.84], [-9.96, 11.76, 6.84], [-3.99, 11.95, 8.48], [-7.97, 11.95, 8.48], [-7.97, 13.94, 10.04], [-7.97, 9.96, 10.04], [1.99, 1.99, 11.34], [-5.98, 13.95, 11.34], [-5.98, 11.95, 12.65], [-9.96, 11.95, 12.65], [-7.97, 7.97, 14.19], [-7.97, 11.95, 14.19], [-7.97, 13.95, 15.74], [-7.97, 9.96, 15.74], [1.99, 1.99, 17.05], [-5.98, 13.95, 17.05], [-5.98, 11.95, 18.35], [-9.96, 11.95, 18.35], [-7.97, 7.97, 19.9], [-7.97, 11.95, 19.9], [-7.97, 13.95, 21.45], [-7.97, 9.96, 21.45], [1.99, 1.99, 22.76], [-5.98, 13.95, 22.76], [-6.23, 11.95, 24.05], [-9.92, 11.93, 24.11], [-8.09, 8.13, 25.27], [-8.12, 11.95, 25.99], [-7.84, 14.28, 27.55], [-6.51, 10.8, 27.83], [-8.5, 9.15, 27.53], [-1.59, 3.85, 39.32], [-4.08, 4.35, 38.66], [-2.59, 2.85, 37.06], [-1.1, 7.33, 36.23], [-1.59, 3.85, 34.61], [-4.08, 4.35, 33.83], [-2.57, 2.87, 32.22], [-1.07, 7.33, 31.45], [-1.62, 3.81, 29.81], [-4.08, 4.34, 28.96], [-10.56, 12.81, 39.32], [-1.09, 1.36, 38.66], [-11.55, 11.82, 37.06], [1.89, 4.35, 36.23], [-10.56, 12.81, 34.61], [-1.09, 1.35, 33.83], [-11.54, 11.82, 32.17], [1.89, 4.35, 31.46], [-10.51, 12.82, 29.79], [-1.05, 1.33, 29.05], [-7.57, 9.83, 39.32], [-10.06, 10.32, 38.66], [-8.56, 8.83, 37.06], [-7.07, 13.31, 36.23], [-7.57, 9.82, 34.61], [-10.06, 10.33, 33.82], [-8.57, 8.83, 32.21], [-7.07, 13.32, 31.36], [-7.52, 9.8, 29.84], [-10.07, 10.35, 29.07], [-4.58, 6.84, 39.32], [-7.07, 7.34, 38.66], [-5.58, 5.84, 37.06], [-4.08, 10.32, 36.23], [-4.58, 6.84, 34.61], [-7.07, 7.34, 33.83], [-5.57, 5.84, 32.2], [-4.09, 10.34, 31.35], [-4.62, 6.88, 29.77], [-7.09, 7.3, 29.03], [0.4, 5.84, 39.32], [-2.09, 6.34, 38.66], [-0.59, 4.84, 37.06], [-3.09, 5.34, 36.23], [0.4, 5.84, 34.61], [-2.09, 6.34, 33.82], [-0.62, 4.83, 32.19], [-3.1, 5.35, 31.35], [0.41, 5.85, 29.86], [-2.06, 6.35, 29.05], [-8.57, 14.81, 39.32], [0.9, 3.35, 38.66], [-9.56, 13.81, 37.06], [-0.1, 2.35, 36.23], [-8.56, 14.81, 34.61], [0.9, 3.35, 33.83], [-9.56, 13.8, 32.18], [-0.1, 2.35, 31.37], [-8.6, 14.83, 29.8], [0.9, 3.38, 29.06], [-5.58, 11.82, 39.32], [-8.06, 12.32, 38.66], [-6.57, 10.82, 37.06], [-9.06, 11.32, 36.23], [-5.58, 11.82, 34.61], [-8.07, 12.32, 33.81], [-6.56, 10.84, 32.19], [-9.05, 11.32, 31.41], [-5.56, 11.87, 29.8], [-8.1, 12.3, 28.92], [-2.59, 8.83, 39.32], [-5.08, 9.33, 38.66], [-3.58, 7.83, 37.06], [-6.08, 8.33, 36.23], [-2.59, 8.83, 34.61], [-5.08, 9.33, 33.82], [-3.6, 7.82, 32.2], [-6.08, 8.32, 31.44], [-2.56, 8.79, 29.93], [-5.02, 9.34, 28.98]], "relaxed_positions_A": [[-1.99, 5.98, 6.76], [1.99, 4.18, 6.84], [-1.99, 3.79, 6.84], [-7.97, 15.94, 8.48], [-0.0, 3.98, 8.48], [0.0, 5.97, 10.04], [-0.0, 1.99, 10.04], [-1.99, 5.98, 11.34], [-1.99, 1.99, 11.34], [1.99, 3.98, 12.65], [-1.99, 3.98, 12.65], [0.0, 0.0, 14.19], [0.0, 3.98, 14.19], [0.0, 5.98, 15.74], [0.0, 1.99, 15.74], [-1.99, 5.98, 17.05], [-1.99, 1.99, 17.05], [1.99, 3.98, 18.35], [-1.99, 3.98, 18.35], [0.0, 0.0, 19.9], [0.0, 3.98, 19.9], [0.0, 5.98, 21.45], [0.0, 1.99, 21.45], [-1.99, 5.98, 22.76], [-1.99, 1.99, 22.76], [1.96, 4.0, 24.11], [-1.94, 4.01, 24.01], [-7.98, 15.94, 25.63], [-0.02, 3.63, 25.68], [-0.57, 4.93, 27.86], [0.74, 1.72, 27.49], [1.47, 6.52, 27.46], [-5.98, 9.96, 6.76], [-1.99, 8.16, 6.84], [-5.98, 7.78, 6.84], [-0.0, 7.97, 8.48], [-3.99, 7.97, 8.48], [-3.98, 9.96, 10.04], [-3.99, 5.97, 10.04], [-5.98, 9.96, 11.34], [-5.98, 5.98, 11.34], [-1.99, 7.97, 12.65], [-5.98, 7.97, 12.65], [-3.98, 3.98, 14.19], [-3.98, 7.97, 14.19], [-3.98, 9.96, 15.74], [-3.98, 5.98, 15.74], [-5.98, 9.96, 17.05], [-5.98, 5.98, 17.05], [-1.99, 7.97, 18.35], [-5.98, 7.97, 18.35], [-3.98, 3.98, 19.9], [-3.98, 7.97, 19.9], [-3.98, 9.96, 21.45], [-3.98, 5.98, 21.45], [-5.98, 9.96, 22.76], [-5.98, 5.98, 22.76], [-2.03, 7.93, 24.07], [-6.06, 7.96, 24.03], [0.08, 7.63, 25.52], [-4.13, 7.85, 25.59], [-3.49, 9.88, 27.21], [-3.91, 6.34, 27.66], [-1.75, 8.35, 27.36], [-9.96, 13.95, 6.76], [-5.98, 12.15, 6.84], [-9.96, 11.76, 6.84], [-3.99, 11.95, 8.48], [-7.97, 11.95, 8.48], [-7.97, 13.94, 10.04], [-7.97, 9.96, 10.04], [1.99, 1.99, 11.34], [-5.98, 13.95, 11.34], [-5.98, 11.95, 12.65], [-9.96, 11.95, 12.65], [-7.97, 7.97, 14.19], [-7.97, 11.95, 14.19], [-7.97, 13.95, 15.74], [-7.97, 9.96, 15.74], [1.99, 1.99, 17.05], [-5.98, 13.95, 17.05], [-5.98, 11.95, 18.35], [-9.96, 11.95, 18.35], [-7.97, 7.97, 19.9], [-7.97, 11.95, 19.9], [-7.97, 13.95, 21.45], [-7.97, 9.96, 21.45], [1.99, 1.99, 22.76], [-5.98, 13.95, 22.76], [-6.21, 11.93, 24.1], [-9.94, 11.95, 24.11], [-8.11, 7.77, 25.47], [-8.17, 11.91, 26.01], [-7.77, 14.31, 27.6], [-6.38, 10.86, 27.85], [-8.41, 9.34, 27.47], [-1.49, 3.95, 39.38], [-3.98, 4.45, 38.71], [-2.48, 2.95, 37.12], [-0.99, 7.44, 36.29], [-1.49, 3.95, 34.66], [-3.98, 4.44, 33.88], [-2.48, 2.95, 32.28], [-1.0, 7.42, 31.48], [-1.52, 3.87, 29.89], [-3.94, 4.43, 29.12], [-10.46, 12.92, 39.38], [-0.99, 1.46, 38.71], [-11.45, 11.92, 37.12], [2.0, 4.45, 36.29], [-10.45, 12.91, 34.66], [-0.99, 1.45, 33.88], [-11.44, 11.91, 32.22], [1.99, 4.44, 31.53], [-10.42, 12.91, 29.84], [-0.98, 1.41, 29.09], [-7.47, 9.93, 39.38], [-9.96, 10.43, 38.71], [-8.46, 8.93, 37.12], [-6.97, 13.41, 36.29], [-7.47, 9.93, 34.66], [-9.96, 10.43, 33.88], [-8.47, 8.95, 32.28], [-6.96, 13.41, 31.41], [-7.44, 9.91, 29.87], [-9.95, 10.46, 29.09], [-4.48, 6.94, 39.38], [-6.97, 7.44, 38.71], [-5.47, 5.94, 37.12], [-3.98, 10.42, 36.29], [-4.48, 6.94, 34.66], [-6.97, 7.44, 33.88], [-5.47, 5.95, 32.27], [-3.98, 10.43, 31.42], [-4.53, 6.97, 29.9], [-6.94, 7.45, 29.05], [0.5, 5.94, 39.38], [-1.99, 6.44, 38.71], [-0.49, 4.95, 37.12], [-2.99, 5.44, 36.29], [0.5, 5.94, 34.66], [-1.99, 6.44, 33.89], [-0.51, 4.92, 32.26], [-2.98, 5.45, 31.44], [0.47, 5.93, 29.9], [-2.0, 6.43, 29.07], [-8.46, 14.91, 39.38], [1.0, 3.45, 38.71], [-9.46, 13.91, 37.12], [0.0, 2.45, 36.29], [-8.46, 14.91, 34.66], [1.0, 3.45, 33.88], [-9.46, 13.91, 32.24], [0.01, 2.44, 31.42], [-8.49, 14.92, 29.85], [0.98, 3.48, 29.1], [-5.47, 11.92, 39.38], [-7.96, 12.42, 38.71], [-6.47, 10.92, 37.12], [-8.96, 11.42, 36.29], [-5.47, 11.92, 34.66], [-7.96, 12.42, 33.87], [-6.44, 10.94, 32.25], [-8.94, 11.42, 31.47], [-5.42, 11.97, 29.88], [-7.92, 12.38, 29.02], [-2.49, 8.93, 39.38], [-4.97, 9.43, 38.71], [-3.48, 7.93, 37.12], [-5.97, 8.43, 36.29], [-2.49, 8.93, 34.66], [-4.98, 9.43, 33.89], [-3.49, 7.94, 32.25], [-5.98, 8.44, 31.54], [-2.49, 8.92, 29.93], [-4.95, 9.43, 29.09]], "largest_force_eV_per_A": 0.034}, "notes_on_the_results": {"known_limit": "Against measurements of liquid metals on crystals with a gap, this method's works of separation did worse than predicting no change. They are those of ideal, clean faces, and can be many times the measured ones, above all on diamond, SiC and nitrides. ", "warnings": ["InGaP₂'s bare levels, and so the dipole, are those of its partly filled plane, and may be far from a real surface's. So may the line-up, where the crystals hardly bond.", "The joined cell has rearranged, moving an atom of Ga in InGaP₂ by 2.0 Å, and another search could end elsewhere.", "The crystals have begun to react or mix, and the values include that. These atoms have lost at least half of their shortest bonds to their own crystal, and are bonded to the other: 2 Ga of InGaP₂ (from P to Re)."]}, "run_times": ["structure search with the learned potential PET-MAD and D3 (176 atoms): 276 s on 16 vCPUs (AMD EPYC).", "r²SCAN+rVV10 potentials and edges of a bulk crystal in our DFT code (4 atoms): 5 s on 16 vCPUs (AMD EPYC).", "HSE06 band edges of a bulk crystal in our DFT code (4 atoms): 8 s on 16 vCPUs (AMD EPYC).", "r²SCAN+rVV10 relaxation of a slab in our DFT code, 5 runs (80 to 176 atoms): 71 to 2,829 s each on 16 vCPUs (Intel Xeon).", "r²SCAN+rVV10 single point of a slab in our DFT code, 2 runs (176 atoms): 185 to 244 s each on 60 vCPUs (AMD EPYC, Intel Xeon).", "r²SCAN+rVV10 single point of a slab in our DFT code, 3 runs (80 to 96 atoms): 58 to 191 s each on 16 vCPUs (AMD EPYC, Intel Xeon)."]}